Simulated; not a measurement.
{"series": "Adsorption of ZnEt2 on bare oxides, beyond DFT", "what_changes": "the oxide", "about": "These values are gathered from the members' own records, and the series may have further members that aren't given here. A pair of members is compared in the methods that have both. The methods disagree on it if two put it in opposite orders, each by more than any stated margin, and it's otherwise too close to tell if one is within that margin. Signs are counted likewise. A percentage is null where the mean size is within the margin. Agreement between methods doesn't show that they're right.", "quantities": [{"quantity": "adsorption energy, in eV", "methods_and_checks": ["Plane-wave PAW DFT, with one adsorbate in a periodic slab's cell. A learned potential proposed the poses, r²SCAN+rVV10 relaxed the best, and the other functionals took its lowest structure, which they relaxed again on metals and left as it was elsewhere, so another form may be lower in them. Each value is for the lowest structure found in which the adsorbate stays whole, counted from the clean slab and the free adsorbate, and is negative for binding. A member that reacted in every start, or in effect in its lowest structure, is missing. Reactions weren't searched for and no barrier was calculated, so a member with no remark on a lower product may be only metastable too. Members can also differ in their cell, as each one's coverage shows, and unlike surfaces in their slab's thickness and in how fully they're ended. The methods beyond DFT are single points on r²SCAN+rVV10's structures. The RPA takes the whole slab and PBEsol's orbitals, and rSE adds renormalised single excitations. A CCSD(T)-corrected value is RPA+rSE's on the slab, or failing that r²SCAN+rVV10's, plus CCSD(T)'s difference from it on a capped cluster."], "members": [{"member": "bare α-Al₂O₃(0001)", "note": "0.7 per nm²; Zn bonded to the surface's O at 1.95 Å; the search also met a lower product of a reaction, at -2.63 eV in r²SCAN+rVV10; in r²SCAN+rVV10 its class is unchecked against measurements; in RPA+rSE its class is unchecked against measurements", "RPA+rSE": -2.09, "RPA": -1.79, "r²SCAN+rVV10": -2.2, "rev-vdW-DF2": -1.74, "RPBE-D3": -1.83, "HSE06-D3": -2.33, "ωB97M-V": -2.17}, {"member": "bare anatase TiO₂(101)", "note": "0.5 per nm²; Zn bonded to the surface's O at 2.08 Å; in r²SCAN+rVV10 its class is unchecked against measurements; in RPA+rSE its class is unchecked against measurements; a value beyond DFT has a doubt", "RPA+rSE": -1.32, "RPA": -0.69, "r²SCAN+rVV10": -1.02, "rev-vdW-DF2": -0.67, "RPBE-D3": -0.74, "HSE06-D3": -1.09, "ωB97M-V": -0.93}, {"member": "bare monoclinic ZrO₂(-111)", "note": "0.8 per nm²; Zn bonded to the surface's O at 2.09 Å; in r²SCAN+rVV10 its class is unchecked against measurements; in RPA+rSE its class is unchecked against measurements", "RPA+rSE": -1.63, "RPA": -1.18, "r²SCAN+rVV10": -1.59, "rev-vdW-DF2": -1.09, "RPBE-D3": -0.97, "HSE06-D3": -1.67, "ωB97M-V": -1.62}, {"member": "bare monoclinic HfO₂(-111)", "note": "0.8 per nm²; Zn bonded to the surface's O at 2.08 Å; in r²SCAN+rVV10 its class is unchecked against measurements; in RPA+rSE its class is unchecked against measurements", "RPA+rSE": -1.65, "RPA": -1.2, "r²SCAN+rVV10": -1.64, "rev-vdW-DF2": -1.08, "RPBE-D3": -0.93, "HSE06-D3": -1.67, "ωB97M-V": -1.65}], "agreement": {"margin": 0.05, "all methods": {"on_each_member's_sign": {"agree": 4, "disagree": 0}, "on_each_pair's_order": {"agree": 5, "disagree": 0, "too_close_to_tell": 1}}, "RPA against RPA+rSE": {"on_each_member's_sign": {"agree": 4, "disagree": 0}, "on_each_pair's_order": {"agree": 5, "disagree": 0, "too_close_to_tell": 1}, "mean_difference": 0.457, "mean_absolute_difference_as_percent_of_the_mean_size": 27.4, "mean_absolute_difference_in_changes_between_members_as_percent_of_their_mean_size": 42.5}, "r²SCAN+rVV10 against RPA+rSE": {"on_each_member's_sign": {"agree": 4, "disagree": 0}, "on_each_pair's_order": {"agree": 5, "disagree": 0, "too_close_to_tell": 1}, "mean_difference": 0.06, "mean_absolute_difference_as_percent_of_the_mean_size": 6.9, "mean_absolute_difference_in_changes_between_members_as_percent_of_their_mean_size": 54.1}, "rev-vdW-DF2 against RPA+rSE": {"on_each_member's_sign": {"agree": 4, "disagree": 0}, "on_each_pair's_order": {"agree": 5, "disagree": 0, "too_close_to_tell": 1}, "mean_difference": 0.527, "mean_absolute_difference_as_percent_of_the_mean_size": 31.5, "mean_absolute_difference_in_changes_between_members_as_percent_of_their_mean_size": 39.9}, "RPBE-D3 against RPA+rSE": {"on_each_member's_sign": {"agree": 4, "disagree": 0}, "on_each_pair's_order": {"agree": 5, "disagree": 0, "too_close_to_tell": 1}, "mean_difference": 0.555, "mean_absolute_difference_as_percent_of_the_mean_size": 33.2, "mean_absolute_difference_in_changes_between_members_as_percent_of_their_mean_size": 62.7}, "HSE06-D3 against RPA+rSE": {"on_each_member's_sign": {"agree": 4, "disagree": 0}, "on_each_pair's_order": {"agree": 5, "disagree": 0, "too_close_to_tell": 1}, "mean_difference": -0.0175, "mean_absolute_difference_as_percent_of_the_mean_size": 7.9, "mean_absolute_difference_in_changes_between_members_as_percent_of_their_mean_size": 61.4}, "ωB97M-V against RPA+rSE": {"on_each_member's_sign": {"agree": 4, "disagree": 0}, "on_each_pair's_order": {"agree": 5, "disagree": 0, "too_close_to_tell": 1}, "mean_difference": 0.08, "mean_absolute_difference_as_percent_of_the_mean_size": 7.2, "mean_absolute_difference_in_changes_between_members_as_percent_of_their_mean_size": 60.9}}}]}